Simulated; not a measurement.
{"formula": "SbP3O9", "space_group": "C222_1", "property": "effective masses", "method": {"name": "r²SCAN without spin–orbit coupling or phonons, as the bare bands' conductivity masses, averaged over each edge's carriers at 300 K", "program": "The DFT code and BoltzTraP2 26.3.1", "known_error": "In our tests against HSE06 with spin–orbit coupling, r²SCAN's mean masses were 8% off for the electrons of 12 semiconductors and 13% off for the holes of nine, which were mostly too light."}, "notes": ["A carrier's mass is the harmonic mean over directions.", "The distance to the next band is the least at one k-point, among the states within 0.1 eV of the edge.", "Spin–orbit coupling on its heavy atoms can change the masses markedly.", "Coordinates of k are in the reciprocal axes of the conventional cell.", "The remaining notes are on the crystal's structure and ground state.", "The gap in r²SCAN is typically 20 to 30% too narrow, by our tests.", "With spin–orbit coupling a gap in r²SCAN is usually too narrow, so it needn't be nearer the real one than the gap without."], "values": {"electron_mass_mₑ": 1.3, "electron_masses_by_direction_mₑ": {"along c": 0.67, "along a": 2.1, "along b": 3.0}, "electron_density_of_states_mass_mₑ": 3.9, "effective_density_of_conduction_states_at_300_K_per_cm3": 1.9e+20, "conduction_bottom_at": "near k = (0.52, 0.46, 0.41)", "distance_to_the_next_conduction_band_eV": 0.0, "hole_mass_mₑ": 2.3, "hole_masses_by_direction_mₑ": {"along b": 2.0, "along c": 2.3, "along a": 3.0}, "hole_density_of_states_mass_mₑ": 3.8, "effective_density_of_valence_states_at_300_K_per_cm3": 1.9e+20, "valence_top_at": "zone-boundary point k = (0, 1, 0.5)", "distance_to_the_next_valence_band_eV": 0.0}, "structure": {"cell": {"a": 8.684, "b": 11.261, "c": 7.062}, "sites": [["Sb", "4a", 0.1589, 0, 0], ["P", "4a", 0.7316, 0, 0], ["P", "8c", 0.0174, 0.325, 0.4577], ["O", "4b", 0, 0.3778, 0.25], ["O", "8c", 0.0056, 0.1964, 0.0303], ["O", "8c", 0.119, 0.3942, 0.94], ["O", "8c", 0.1674, 0.3747, 0.5334], ["O", "8c", 0.1819, 0.0279, 0.6777]], "relaxed_in": "r²SCAN", "starting_structure": "a guess, made by putting other elements into another crystal's structure, and relaxing or resizing it with learned potentials"}, "ground_state": {"method": "r²SCAN", "program": "dft", "energy_above_hull_meV_per_atom": 9, "magnetic_order": "none"}, "notes_on_the_results": {"notes": ["Two bands meet at the valence top, to within 5 meV.", "The remaining notes are on the crystal's structure and ground state.", "An estimate puts this formula's other structure higher. It rests on a stored DFT result in the DFT code's r²SCAN+rVV10, shifted by a fit to the scale of the DFT code's r²SCAN. Only the shift depends on a structure that a learned potential relaxed."]}, "run_times": {"this_property": ["r²SCAN single point with band energies, 6 runs (26 atoms, 32 k-points): from 13 s (bands at 36 k-points) to 48 s (bands at 320 k-points) on 16 vCPUs (AMD EPYC), summing to 3.5 min.", "r²SCAN single point with band energies (26 atoms, 32 k-points, bands at 2 k-points): 17 s on 4 vCPUs (AMD EPYC).", "BoltzTraP2, band interpolation and Boltzmann transport (26 atoms, 8 bands, 714 irreducible k-points): 19 s on 4 vCPUs (AMD EPYC).", "Together these used 58 vCPU-minutes."]}}